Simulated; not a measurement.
{"material": "I4/mmm Sr₃Ti₂O₇(001) on P-4m2 InGaSb₂(001) [zincblende (100)]", "family": "junctions of semiconductors and insulators", "design": {"substrate": "InGaSb2", "film": "Sr3Ti2O7", "fit": 1}, "method": "One abrupt interface between two stoichiometric slabs in vacuum, at 0 K, with the film strained to the substrate. Indices are on the axes of each space group's standard setting. Each crystal was relaxed beforehand in r²SCAN+rVV10 in VASP. The learned potential PET-MAD ranked its faces and endings, and with D3 chose the arrangement, and but for magnetic metals and some other magnets set the film's thinning and inner displacements and each slab's far face, which DFT holds as they are. r²SCAN+rVV10 in our DFT code (PAW, 480 eV, dipole correction) relaxed up to 6 Å on each side of the interface, and the same atoms of each slab alone, for up to three pairs of endings. The values are those of the pair with the highest work of separation less the cost of its two cuts, which is the potential's less what the bare slabs gain in DFT. Band edges are those of the unstrained bulk crystals in HSE06, plus any spin–orbit shift from r²SCAN in VASP, lined up by the atoms' potentials in each slab's middle, and followed to the interface along any field there.", "check_against_measurements": {"summary": "The valence offsets were compared with published measurements on 103 pairs, whatever face was measured, and the conduction offsets on 40, many of them derived from measured gaps. They were 0.91 and 0.93 eV off (root mean square). Half of the valence offsets were within 0.38 eV, but 19 missed by over 1 eV, and the worst by 3.9 eV. Sorted afterwards, those with a face that is said to be made neutral by a partly filled plane, or with a warning of a field, did no better than predicting no change, and those with a gap of over 6 eV were about 1.2 eV off. The work and the dipole are unchecked. About a fifth of the library was added after this comparison: most of its magnets, ordered alloys and semimetals, every crystal of over 24 atoms, and those with Pr, Nd or a noble gas.", "properties": {"valence offset": {"bar": "missed, with a mean error in a change of 0.92 eV, against a bar of 0.35 and 1.76 for predicting no change", "least_change_taken_as_resolved": "0.95 eV"}, "conduction offset": {"bar": "missed, with a mean error in a change of 0.70 eV, against a bar of 0.35 and 1.42 for predicting no change", "least_change_taken_as_resolved": "0.95 eV"}}}, "warnings": ["Under this face, InGaSb₂'s ordered cell has planes with unlike shares of In and Ga, where a random alloy's are alike. So its bare levels and the values belong to this ordering and ending, and needn't be the alloy's.", "InGaSb₂ is a small ordered cell, which stands for a crystal whose mixed atoms are usually disordered. Its gap and band edges may differ from a random one's by a few tenths of an eV.", "Nothing tests how far the two crystals would react in time, or whether this interface could be grown. Other faces, endings or oxygen contents can give very different values."], "caution": "Some of these results are doubtful; see the notes after them.", "substrate": {"formula": "InGaSb2", "space_group": "P-4m2", "lattice_lengths_A": [4.445, 4.445, 6.388], "face": "(001)", "cells_in_the_ending": 2, "outer_planes_before_relaxing": "Ga, Sb₂ at 1.5 Å", "on_the_relaxed_bare_face": "each element's outermost atom lies at a depth of 0.0 Å for Sb, 0.0 Å for Ga and 1.8 Å for In", "hse06_gap_eV": 0.11, "r2scan_rvv10_gap_without_spin_orbit_coupling_eV": 0.06, "spin_orbit_coupling_included": true, "bare_ionisation_energy_eV": 4.36, "bare_electron_affinity_eV": 4.25}, "film": {"formula": "Sr3Ti2O7", "space_group": "I4/mmm", "lattice_lengths_A": [3.896, 3.896, 20.329], "face": "(001)", "cells_in_the_ending": 1, "outer_planes_before_relaxing": "SrO, TiO₂ at 2.0 Å", "on_the_relaxed_bare_face": "each element's outermost atom lies at a depth of 0.0 Å for O, 0.2 Å for Sr and 1.9 Å for Ti", "note": "The lattice lengths are the unstrained crystal's, and the bare levels the strained film's.", "hse06_gap_eV": 3.45, "r2scan_rvv10_gap_without_spin_orbit_coupling_eV": 2.35, "spin_orbit_coupling_included": true, "bare_ionisation_energy_eV": 4.86, "bare_electron_affinity_eV": 1.41}, "fit": "5 cells of Sr₃Ti₂O₇(001) on 4 of InGaSb₂(001), with [120] along [010], in 79.0 Å² and 184 atoms; the film is strained by +2.0% and +2.0% in the plane and −1.1% along its normal", "values": {"valence_offset_eV": -3.26, "conduction_offset_eV": 0.08, "work_of_separation_J_per_m2": 0.74, "shortest_distance_across_A": 1.9, "interface_dipole_eV": -2.76, "alignment": "between types I and II, as the two conduction edges are nearly level"}, "standard_errors": {"valence_offset_eV": 0.2, "conduction_offset_eV": 0.2, "interface_dipole_eV": 0.2}, "definitions": {"valence_offset_eV": "The film's valence edge less the substrate's.", "conduction_offset_eV": "The film's conduction edge less the substrate's.", "work_of_separation_J_per_m2": "The energy to part the interface into two relaxed slabs, with the film still strained.", "shortest_distance_across_A": "The shortest distance between an atom of the substrate and one of the film.", "interface_dipole_eV": "How far joining raises the film's levels against the substrate's, from where a common vacuum level puts them.", "standard_errors": "Rough allowances for tied endings, a field in a slab, charge in r²SCAN's bands or a semimetal's gap on the k-mesh. They aren't statistical, and leave out the method's own error."}, "search": ["the learned potential PET-MAD, with D3's dispersion, relaxed 32 placings of 2 pairs of endings, and has a work of separation of 0.81 J/m² for this one", "InGaSb₂(001) is made neutral by a partly filled outer plane, and ends, before relaxing and in 2 cells of its face, in Ga, Sb₂ at 1.5 Å", "Sr₃Ti₂O₇ ends, before relaxing and in one cell of its face, in SrO, TiO₂ at 2.0 Å", "InGaSb₂'s indices are on its ordered cell's axes, and its (001) is the (100) face of its parent zincblende"], "other_endings": ["in the same DFT with InGaSb₂ ending in In, Sb₂ at 1.7 Å, which ranks 0.07 J/m² behind: valence offset −3.06 eV, conduction offset +0.28 eV, dipole −2.37 eV and work of separation 0.71 J/m², with a bare ionisation energy of 4.17 eV for InGaSb₂ and O–In nearest across (its joined cell's furthest atom, of In, moved 1.29 Å; less sure, for a rearranged joined cell and a rearranged bare slab)"], "bonding": "shortest distance across 1.90 Å (O–Ga, the film's atom first); contacts within 1.17 times their covalent radii and 0.7 Å of both atoms' shortest: O–Ga 2.5 per nm² at 1.90 Å, Sr–Sb 6.3 per nm² at 3.24–3.87 Å", "structure": {"cell_A": [[0.0, 8.889, 0.0], [-8.889, 0.0, 0.0], [0.0, 0.0, 57.6]], "symbols": "Ga Sb Sb In In Sb Sb Ga Ga Sb Sb In In Sb Sb Ga Ga Sb Sb In In Sb Sb Ga Ga Sb Sb In In Sb Sb Ga Ga Sb Sb In In Sb Sb Ga Ga Sb Sb In In Sb Sb Ga Ga Sb Sb In In Sb Sb Ga Ga Sb Sb In In Sb Sb Ga O Sr Ti O O Sr O O O Ti Sr O O Sr Ti O O Sr O O O Ti Sr O O Sr Ti O O Sr O O O Ti Sr O O Sr Ti O O Sr O O O Ti Sr O O Sr Ti O O Sr O O O Ti Sr O O Sr Ti O O Sr O O O Ti Sr O O Sr Ti O O Sr O O O Ti Sr O O Sr Ti O O Sr O O O Ti Sr O O Sr Ti O O Sr O O O Ti Sr O O Sr Ti O O Sr O O O Ti Sr O", "substrate_atoms": 64, "positions_from_the_learned_potential_A": [[-2.22, 6.67, 7.09], [-6.67, 4.73, 7.1], [-2.22, 4.17, 7.1], [-8.89, 0.0, 8.89], [-0.0, 4.45, 8.89], [-0.0, 6.67, 10.62], [-8.88, 2.23, 10.62], [-2.22, 6.67, 12.09], [-2.22, 2.22, 12.09], [-6.67, 4.44, 13.57], [-2.22, 4.44, 13.57], [0.0, 0.0, 15.28], [0.0, 4.44, 15.28], [0.0, 6.67, 16.99], [0.0, 2.22, 16.99], [-2.22, 6.67, 18.48], [-2.22, 2.22, 18.48], [-6.67, 4.44, 19.96], [-2.22, 4.44, 19.96], [0.0, 0.0, 21.67], [0.0, 4.44, 21.67], [0.0, 6.67, 23.38], [0.0, 2.22, 23.38], [-2.22, 6.67, 24.86], [-2.22, 2.22, 24.86], [-6.69, 4.45, 26.32], [-2.2, 4.44, 26.32], [-8.88, 8.88, 28.18], [-0.0, 4.43, 28.09], [-8.62, 6.6, 29.85], [-0.25, 2.27, 29.86], [-2.84, 2.42, 30.61], [-6.67, 2.22, 7.09], [-2.22, 0.28, 7.1], [-6.66, 8.61, 7.1], [-4.44, 4.45, 8.89], [-4.44, 0.0, 8.89], [-4.45, 2.23, 10.62], [-4.44, 6.67, 10.62], [-6.67, 2.22, 12.09], [-6.67, 6.67, 12.09], [-2.22, 0.0, 13.57], [-6.67, 0.0, 13.57], [-4.44, 4.44, 15.28], [-4.44, 0.0, 15.28], [-4.44, 2.22, 16.99], [-4.44, 6.67, 16.99], [-6.67, 2.22, 18.48], [-6.67, 6.67, 18.48], [-2.22, 0.0, 19.96], [-6.67, 0.0, 19.96], [-4.44, 4.44, 21.67], [-4.44, 0.0, 21.67], [-4.44, 2.22, 23.38], [-4.44, 6.67, 23.38], [-6.67, 2.22, 24.86], [-6.67, 6.67, 24.86], [-2.16, 0.01, 26.34], [-6.72, 8.88, 26.34], [-4.45, 4.45, 28.0], [-4.44, 8.88, 27.97], [-5.19, 2.21, 29.62], [-3.68, 6.68, 29.63], [-6.03, 6.42, 30.61], [-6.23, 3.51, 50.51], [-8.86, 4.41, 50.28], [-2.64, 5.3, 48.63], [-8.0, 2.63, 48.58], [-7.1, 5.3, 48.59], [-8.87, 4.41, 46.62], [-2.67, 5.29, 46.64], [-0.89, 6.18, 44.72], [-1.78, 3.52, 44.72], [-2.66, 5.3, 44.69], [-8.88, 4.41, 42.96], [-2.66, 5.29, 42.75], [-8.89, 4.41, 40.5], [-2.66, 5.3, 40.29], [-8.88, 4.41, 38.56], [-7.11, 5.29, 38.53], [-8.0, 2.63, 38.53], [-2.59, 5.33, 36.61], [-0.01, 4.4, 36.65], [-1.8, 3.52, 34.74], [-0.91, 6.19, 34.72], [-8.84, 4.41, 34.66], [-2.44, 5.32, 32.79], [-0.01, 4.4, 32.85], [-2.67, 5.29, 50.51], [-5.31, 6.19, 50.28], [-7.97, 7.08, 48.63], [-4.44, 4.4, 48.58], [-3.55, 7.07, 48.59], [-5.32, 6.19, 46.62], [-8.0, 7.07, 46.64], [-6.22, 7.96, 44.72], [-7.11, 5.29, 44.72], [-8.0, 7.07, 44.69], [-5.33, 6.18, 42.96], [-8.0, 7.07, 42.75], [-5.33, 6.18, 40.5], [-8.0, 7.07, 40.29], [-5.33, 6.19, 38.56], [-3.55, 7.07, 38.53], [-4.44, 4.41, 38.53], [-8.0, 7.09, 36.62], [-5.24, 6.12, 36.52], [-7.11, 5.29, 34.74], [-6.17, 7.94, 34.67], [-5.31, 6.16, 34.67], [-8.07, 7.15, 33.01], [-5.8, 6.17, 32.44], [-4.45, 8.85, 50.51], [-7.09, 0.86, 50.28], [-0.86, 1.75, 48.63], [-6.22, 7.96, 48.58], [-5.33, 1.74, 48.59], [-7.1, 0.85, 46.62], [-0.89, 1.74, 46.64], [-8.0, 2.63, 44.72], [-8.89, 8.85, 44.72], [-0.88, 1.74, 44.69], [-7.11, 0.85, 42.96], [-0.89, 1.74, 42.75], [-7.11, 0.85, 40.5], [-0.88, 1.74, 40.29], [-7.11, 0.85, 38.56], [-5.33, 1.74, 38.53], [-6.22, 7.96, 38.53], [-0.81, 1.74, 36.62], [-7.02, 0.86, 36.62], [-0.02, 8.84, 34.83], [-7.96, 2.64, 34.73], [-7.01, 0.86, 34.61], [-0.77, 1.69, 33.01], [-7.24, 0.76, 32.82], [-0.9, 1.73, 50.51], [-3.53, 2.63, 50.28], [-6.2, 3.53, 48.63], [-2.67, 0.85, 48.58], [-1.77, 3.52, 48.59], [-3.54, 2.63, 46.62], [-6.23, 3.52, 46.64], [-4.44, 4.4, 44.72], [-5.33, 1.74, 44.72], [-6.22, 3.52, 44.69], [-3.55, 2.63, 42.96], [-6.22, 3.52, 42.75], [-3.55, 2.63, 40.5], [-6.22, 3.52, 40.29], [-3.55, 2.63, 38.56], [-1.78, 3.52, 38.53], [-2.67, 0.85, 38.53], [-6.25, 3.5, 36.61], [-3.67, 2.7, 36.53], [-5.29, 1.76, 34.46], [-4.45, 4.39, 34.35], [-3.49, 2.67, 34.68], [-6.39, 3.53, 32.78], [-3.09, 2.57, 32.45], [-8.01, 7.07, 50.51], [-1.75, 7.97, 50.28], [-4.42, 8.86, 48.63], [-0.89, 6.18, 48.58], [-8.88, 8.85, 48.59], [-1.76, 7.96, 46.62], [-4.45, 8.85, 46.64], [-2.66, 0.85, 44.72], [-3.55, 7.07, 44.72], [-4.44, 8.85, 44.69], [-1.77, 7.96, 42.96], [-4.44, 8.85, 42.75], [-1.78, 7.96, 40.5], [-4.44, 8.85, 40.29], [-1.77, 7.96, 38.56], [-8.89, 8.85, 38.53], [-0.89, 6.18, 38.53], [-4.42, 8.85, 36.6], [-1.9, 7.93, 36.63], [-3.61, 7.02, 34.48], [-2.72, 0.88, 34.7], [-1.74, 7.98, 34.64], [-4.33, 8.86, 32.82], [-1.74, 8.05, 32.82]], "relaxed_positions_A": [[-2.22, 6.67, 7.09], [-6.67, 4.73, 7.1], [-2.22, 4.17, 7.1], [-8.89, 0.0, 8.89], [0.0, 4.45, 8.89], [-0.0, 6.67, 10.62], [-8.88, 2.23, 10.62], [-2.22, 6.67, 12.09], [-2.22, 2.22, 12.09], [-6.67, 4.44, 13.57], [-2.22, 4.44, 13.57], [0.0, 0.0, 15.28], [0.0, 4.44, 15.28], [0.0, 6.67, 16.99], [0.0, 2.22, 16.99], [-2.22, 6.67, 18.48], [-2.22, 2.22, 18.48], [-6.67, 4.44, 19.96], [-2.22, 4.44, 19.96], [0.0, 0.0, 21.67], [0.0, 4.44, 21.67], [0.0, 6.67, 23.38], [0.0, 2.22, 23.38], [-2.22, 6.67, 24.86], [-2.22, 2.22, 24.86], [-6.68, 4.45, 26.34], [-2.21, 4.43, 26.34], [-8.89, 8.88, 28.18], [0.0, 4.44, 28.07], [-8.67, 6.6, 29.88], [-0.2, 2.27, 29.88], [-2.83, 2.41, 30.63], [-6.67, 2.22, 7.09], [-2.22, 0.28, 7.1], [-6.66, 8.61, 7.1], [-4.44, 4.45, 8.89], [-4.44, 0.0, 8.89], [-4.45, 2.23, 10.62], [-4.44, 6.67, 10.62], [-6.67, 2.22, 12.09], [-6.67, 6.67, 12.09], [-2.22, 0.0, 13.57], [-6.67, 0.0, 13.57], [-4.44, 4.44, 15.28], [-4.44, 0.0, 15.28], [-4.44, 2.22, 16.99], [-4.44, 6.67, 16.99], [-6.67, 2.22, 18.48], [-6.67, 6.67, 18.48], [-2.22, 0.0, 19.96], [-6.67, 0.0, 19.96], [-4.44, 4.44, 21.67], [-4.44, 0.0, 21.67], [-4.44, 2.22, 23.38], [-4.44, 6.67, 23.38], [-6.67, 2.22, 24.86], [-6.67, 6.67, 24.86], [-2.16, 0.01, 26.36], [-6.72, 8.87, 26.36], [-4.44, 4.44, 28.03], [-4.44, 8.88, 27.99], [-5.21, 2.2, 29.68], [-3.66, 6.68, 29.68], [-6.04, 6.44, 30.63], [-6.23, 3.51, 50.5], [-8.87, 4.41, 50.27], [-2.64, 5.31, 48.62], [-8.0, 2.63, 48.58], [-7.1, 5.3, 48.58], [-8.88, 4.41, 46.62], [-2.67, 5.3, 46.63], [-0.89, 6.18, 44.72], [-1.78, 3.52, 44.72], [-2.66, 5.3, 44.68], [-8.89, 4.41, 42.96], [-2.67, 5.3, 42.75], [-8.89, 4.41, 40.49], [-2.66, 5.3, 40.28], [-8.89, 4.41, 38.56], [-7.11, 5.3, 38.53], [-8.0, 2.63, 38.53], [-2.61, 5.33, 36.6], [-0.01, 4.4, 36.66], [-1.79, 3.52, 34.75], [-0.91, 6.2, 34.72], [-8.84, 4.42, 34.66], [-2.45, 5.32, 32.79], [-0.01, 4.4, 32.85], [-2.68, 5.29, 50.5], [-5.31, 6.19, 50.27], [-7.97, 7.08, 48.62], [-4.45, 4.41, 48.58], [-3.55, 7.08, 48.58], [-5.32, 6.19, 46.62], [-8.0, 7.07, 46.63], [-6.22, 7.96, 44.72], [-7.11, 5.3, 44.72], [-8.0, 7.08, 44.68], [-5.33, 6.19, 42.96], [-8.0, 7.07, 42.75], [-5.33, 6.19, 40.49], [-8.0, 7.08, 40.28], [-5.33, 6.19, 38.56], [-3.55, 7.07, 38.53], [-4.44, 4.41, 38.53], [-8.0, 7.09, 36.61], [-5.25, 6.12, 36.53], [-7.12, 5.3, 34.75], [-6.17, 7.95, 34.7], [-5.32, 6.18, 34.64], [-8.08, 7.16, 33.01], [-5.78, 6.2, 32.5], [-4.45, 8.85, 50.5], [-7.09, 0.86, 50.27], [-0.86, 1.75, 48.62], [-6.22, 7.96, 48.58], [-5.33, 1.74, 48.58], [-7.1, 0.85, 46.62], [-0.89, 1.74, 46.63], [-8.0, 2.63, 44.72], [-8.89, 8.85, 44.72], [-0.89, 1.74, 44.68], [-7.11, 0.85, 42.96], [-0.89, 1.74, 42.75], [-7.11, 0.85, 40.49], [-0.89, 1.74, 40.28], [-7.11, 0.85, 38.56], [-5.33, 1.74, 38.53], [-6.22, 7.96, 38.53], [-0.82, 1.75, 36.61], [-7.02, 0.86, 36.63], [-0.02, 8.85, 34.83], [-7.96, 2.63, 34.73], [-7.01, 0.86, 34.61], [-0.76, 1.69, 33.01], [-7.22, 0.74, 32.83], [-0.9, 1.74, 50.5], [-3.53, 2.64, 50.27], [-6.2, 3.53, 48.62], [-2.67, 0.85, 48.58], [-1.77, 3.52, 48.58], [-3.54, 2.63, 46.62], [-6.23, 3.52, 46.63], [-4.44, 4.41, 44.72], [-5.33, 1.74, 44.72], [-6.22, 3.52, 44.68], [-3.55, 2.63, 42.96], [-6.22, 3.52, 42.75], [-3.55, 2.63, 40.49], [-6.22, 3.52, 40.28], [-3.55, 2.63, 38.56], [-1.78, 3.52, 38.53], [-2.67, 0.85, 38.53], [-6.24, 3.51, 36.59], [-3.66, 2.7, 36.54], [-5.29, 1.76, 34.48], [-4.46, 4.4, 34.37], [-3.49, 2.67, 34.66], [-6.39, 3.53, 32.78], [-3.1, 2.57, 32.5], [-8.01, 7.07, 50.5], [-1.75, 7.97, 50.27], [-4.42, 8.86, 48.62], [-0.89, 6.18, 48.58], [-8.88, 8.85, 48.58], [-1.76, 7.97, 46.62], [-4.45, 8.85, 46.63], [-2.67, 0.85, 44.72], [-3.56, 7.07, 44.72], [-4.44, 8.85, 44.68], [-1.77, 7.96, 42.96], [-4.44, 8.85, 42.75], [-1.78, 7.96, 40.49], [-4.44, 8.85, 40.28], [-1.77, 7.97, 38.56], [-8.89, 8.85, 38.53], [-0.89, 6.19, 38.53], [-4.42, 8.85, 36.59], [-1.9, 7.94, 36.64], [-3.61, 7.03, 34.49], [-2.72, 0.88, 34.72], [-1.75, 7.99, 34.64], [-4.35, 8.86, 32.81], [-1.75, 8.08, 32.83]], "largest_force_eV_per_A": 0.064}, "notes_on_the_results": {"known_limit": "Our DFT code often warns that a k-mesh, which is shifted off Γ, lacks the crystal's symmetry. For 107 bulk crystals with that warning, the HSE06 gaps were within 0.1 eV of VASP's. Its effect on the slabs is untested. ", "warnings": ["InGaSb₂'s bare levels, and so the dipole, are those of its partly filled plane, and may be far from a real surface's. So may the line-up, where the crystals hardly bond.", "r²SCAN inverts InGaSb₂'s bands, at least with spin–orbit coupling, so its shifts are those of its p and s levels at Γ, which were told apart once beforehand. Its edges are less sure for that.", "In r²SCAN's narrower gaps the two crystals' bands overlap, so charge that passes between them may make the offsets too small.", "Alone, the slab of InGaSb₂ has rearranged, moving an atom of Ga by 1.4 Å. Its bare levels are that slab's, and the work is measured against it."]}, "run_times": ["structure search with the learned potential PET-MAD and D3 (184 atoms): 312 s on 16 vCPUs (AMD EPYC).", "r²SCAN+rVV10 potentials and edges of a bulk crystal in our DFT code, 2 runs (4 to 12 atoms): 4 to 9 s each on 16 vCPUs (AMD EPYC).", "HSE06 band edges of a bulk crystal in our DFT code, 2 runs (4 to 12 atoms): 6 to 14 s each on 16 vCPUs (AMD EPYC).", "r²SCAN+rVV10 relaxation of a slab in our DFT code, 5 runs (64 to 184 atoms): 48 to 1,261 s each on 16 vCPUs (AMD EPYC, Intel Xeon).", "r²SCAN+rVV10 single point of a slab in our DFT code, 2 runs (184 atoms): 527 to 640 s each on 60 vCPUs (AMD EPYC, Intel Xeon).", "r²SCAN+rVV10 single point of a slab in our DFT code, 3 runs (64 to 120 atoms): 74 to 140 s each on 16 vCPUs (AMD EPYC)."]}